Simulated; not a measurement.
{"formula": "Sc7Rh3", "space_group": "P6_3mc", "property": "Bader charges", "method": {"name": "r²SCAN, with Bader's analysis of the density", "program": "our DFT code", "known_error": "In our tests on over 100 crystals, our DFT code's and VASP's mean charges of an element differed by 0.01 e in the median, and by about 0.3 e at most, in perchlorates, where our DFT code's match a calculation with all the electrons."}, "notes": ["Sites are numbered by element in the order of the structure's list, and are given only where an element's atoms differ by 0.05 e or more.", "A Bader charge is not an oxidation state: in a salt it's usually smaller, and in an alloy it also counts how the atoms share the space.", "Our own script averages the atoms' charges, and gives any maximum of the density on a bond between two like atoms of a non-metal or metalloid to those atoms.", "Electrons between the atoms, as in an electride, count as an atom's unless the density has a maximum there."], "caution": "The crystal's structure or ground state is in some doubt; see the notes after the results.", "values": {"mean_charges_e": {"Sc": 1.2, "Rh": -2.81}, "charges_of_unlike_sites_e": {"Sc1": 1.14, "Sc2": 1.33, "Sc3": 1.1}, "mean_basin_volumes_Å3": {"Sc": 14.9, "Rh": 34.4}}, "structure": {"cell": {"a": 9.134, "c": 5.741}, "sites": [["Sc", "2b", "1/3", "2/3", 0], ["Sc", "6c", 0.1252, 0.8748, 0.201], ["Sc", "6c", 0.4595, 0.5405, 0.4975], ["Rh", "6c", 0.1899, 0.8101, 0.7663]], "relaxed_in": "r²SCAN", "starting_structure": "a guess, made by putting other elements into another crystal's structure, and relaxing or resizing it with learned potentials"}, "ground_state": {"method": "r²SCAN", "program": "our DFT code", "energy_above_hull_meV_per_atom": 34, "magnetic_order": "ferromagnetic"}, "notes_on_the_results": {"notes": ["The remaining notes are on the crystal's structure and ground state.", "DFT often gives a metal weak moments that the real one lacks, so this one's may not be real."]}, "run_times": {"this_property": ["Our DFT code, r²SCAN single point with Bader charges (20 atoms, 324 k-points, spin-polarised): 2.9 min on 16 vCPUs (Intel Xeon)."]}}